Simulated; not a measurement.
{"series": "Thermal ALD from MoOCl4 and SiH3CH3", "what_changes": "the film or its face", "about": "These values are gathered from the members' own records, and the series may have further members that aren't given here. A pair of members is compared in the methods that have both. The methods disagree on it if two put it in opposite orders, each by more than any stated margin, and it's otherwise too close to tell if one is within that margin. Signs are counted likewise. A percentage is null where the mean size is within the margin. Agreement between methods doesn't show that they're right.", "quantities": [{"quantity": "the lowest temperature at which the film grows, limited or not, in K", "methods_and_checks": ["Our own mean-field simulations of thermal ALD on one face of the film, every 25 °C from 50 to 650 °C, with rate constants from plane-wave DFT: rev-vdW-DF2's structures and vibrations, and each functional's single points. Doses are 10 Pa of the precursor for 2 s and 100 Pa of each co-reactant for 10 s. optB88-vdW is close kin to rev-vdW-DF2, and RPBE has no dispersion, which can give a molecule a false barrier to landing. The model has only the film's own surface and buries free carbon only where a quantity says so, so it can miss the decomposition that ends a real window. It assumes that by-products never return, so that an uphill cycle can run, that a dose of Si or B limits itself, and that just one layer of a compound film can react in a cycle, and mixes freely. It also assumes that H and a co-reactant's own species don't crowd the precursor's, though in DFT's layers they do. Many windows rest on that, so a note gives rev-vdW-DF2's value with shared crowding where it differs. Each cycle has its own list of steps, whose choice can change a carbon-bearing precursor's growth hundreds of times, and decide whether there is any. A full layer can jam, since a step's products need their whole size in it, which can give a false lack of growth. Growth can be very sensitive to those sizes: making one residue 7% smaller cut one cycle's a hundredfold, and giving fragments that differ only in H their own sizes, in place of one, moved some onsets by over 200 K, in several functionals alike. Growth counts as the film's where it's near its composition, the precursor doesn't go on depositing with its residues, and no one foreign solid stays favoured, with over one atom a nm² of its foreign elements on the face, through all the doses (in unlimited growth, the precursor's) of the last cycle, or of most of the last ones where they swing. One usually is after some dose, so a real film may be impure. Growth doesn't count as self-limited where a longer dose of the precursor, or of a co-reactant with Al or Zn, was found to raise the deposit steeply, to several layers. All four functionals put every checked deposition from a halide, a carbonyl or RuO4 too far uphill, by about half of its enthalpy's mean size, so a lack of growth, or etching, may be false even where they agree. This model missed our pass mark against published processes (70% of each outcome right, and temperatures within 50 K, better than guessing their median and 75% in order). So did an earlier version, whose cases guided its changes. It ran at its own doses, on flat faces, and is fitted to no case, but wasn't built blind to any. Growth counted, self-limited or not, at any temperature that the paper tried, unless one foreign solid stayed favoured. The figures are rev-vdW-DF2's. Its new cases are too few for a pass. Of 6 processes that grew the metal, it grew it in 3, but all of those are just old cases with one more dose. In 6 that grew an oxide or a nitride, it grew no metal, but nothing else either. For 7 precursors, its temperatures of decomposition were a mean 219 K from the published ones (42% of the absolute temperature; +162 K with its sign), or 120 K (23%; +40 K) if their carbon can become graphite, against 85 K for guessing their median. Many of the published ones are only upper bounds, and one is disputed. On the old cases, which are no test of the changes, it grew the metal in 19 of the 24 that did (RPBE in 4, and rev-vdW-DF2 in 2 if every adsorbate crowds every other), and wrongly in 3 of the 11 that didn't. It was off by 78 K (16%; +58 K) in 18 lowest reported temperatures of growth, against 47 K for guessing, and by 267 K (50%; +255 K) in 8 of decomposition, or 126 K (24%; +37 K) with graphite, against 86 K. Temperatures outside 50 to 650 °C count as those ends, and without graphite 9 of the 15 precursors didn't decompose below 650 °C. Most of the processes that grew the metal burn the ligands of Ru, Rh or Ir, and none confirms the model's growth from a chloride, or of a silicide or an aluminide. The model also missed our pass mark on published processes for Co, Cu, Ni, Pt, W and four nitrides, with no silicide or aluminide among them. They were listed beforehand, but the model was then changed after runs on closely related cycles, and a few weren't calculated. In rev-vdW-DF2 it grew the metal in 13 of 15 that did (7 if every adsorbate crowds every other, and 4 in RPBE), though two of those were only a Cu precursor's own decomposition. The count stayed at 13 until more of nitrogen's steps were added, which made it 14, but that came after these results had been seen, so the gain is no test. It grew the metal in just 2 of 12 more that had been set aside as poorer tests. It grew a conducting nitride in 2 of 10 that did, and only from 450 °C. Of 28 that gave an oxide, another nitride or nothing, it wrongly grew the conductor in 11 (4 with that crowding), and nothing in 14. With O₂ or O₃ as the only co-reactant, all 12 processes of Co, Cu, Ni and W really gave oxides, but it gave the metal in 7. It was off by a mean 122 K (23% of the absolute temperature; +89 K with its sign) in 11 lowest reported temperatures of growth, most of all on the nitrides, against 79 K for guessing their median. In 11 temperatures of decomposition, many only bounds and none on Cu or Ni, it was off by 264 K (51%; +264 K), or 135 K (26%; +84 K) with graphite, against 66 K. Those figures count as 650 °C the 2 that didn't grow below that, and the 7 that didn't decompose (1 with graphite)."], "members": [{"member": "Mo₃Si(110)", "note": "None up to 923 K in rev-vdW-DF2, r²SCAN+rVV10, optB88-vdW and RPBE. MoCl4 or MoOCl3 or SiO leaves as fast as its vapour pressure in the model allows at 550 to 650 °C in rev-vdW-DF2; 50 and 550 to 650 °C in optB88-vdW; 425 to 500 °C in RPBE. That rate is an upper bound, and the pressure can be several powers of ten off, so any etching, onset or end of growth there is unsure. Up to 400 °C the film is etched as MoOCl3 in only some functionals (75 to 400 °C in RPBE), so that may be their error. In rev-vdW-DF2 at 200 to 225 and 275 to 400 °C a dose converts or removes nearly all of the main solid in the one layer within reach, so with a deeper reach it might go on. Near or below the simulated amounts of O*, DFT's layers rebuild the face or react, so their saturation is unsure, and a real face may go on reacting."}, {"member": "Mo₅Si₃(110)", "note": "None up to 923 K in rev-vdW-DF2, r²SCAN+rVV10, optB88-vdW and RPBE. SiO leaves as fast as its vapour pressure in the model allows at 550 to 650 °C in rev-vdW-DF2; 550 to 650 °C in optB88-vdW; 425 to 475 °C in RPBE. That rate is an upper bound, and the pressure can be several powers of ten off, so any etching, onset or end of growth there is unsure. Up to 400 °C the film is etched as MoOCl3 in only some functionals (200 to 400 °C in RPBE), so that may be their error. Near or below the simulated amounts of O*, DFT's layers rebuild the face or react, so their saturation is unsure, and a real face may go on reacting."}, {"member": "hexagonal MoSi₂(10-11)", "note": "None up to 923 K in rev-vdW-DF2 and RPBE. SiO leaves as fast as its vapour pressure in the model allows at 550 to 650 °C in rev-vdW-DF2; 550 to 650 °C in optB88-vdW. That rate is an upper bound, and the pressure can be several powers of ten off, so any etching, onset or end of growth there is unsure. Up to 400 °C the film is etched as MoOCl3 in only some functionals (400 °C in rev-vdW-DF2; 150 to 400 °C in RPBE), so that may be their error. Up to 400 °C the film is etched as MoCl4 in only some functionals (125 °C in RPBE), so that may be their error. In rev-vdW-DF2 at 175 to 325 °C a dose converts or removes nearly all of the main solid in the one layer within reach, so with a deeper reach it might go on. Near or below the simulated amounts of Cl* and O*, DFT's layers rebuild the face or react, so their saturation is unsure, and a real face may go on reacting."}, {"member": "tetragonal MoSi₂(110)", "note": "None up to 923 K in rev-vdW-DF2 and RPBE. The cycles already deposit from 623 K in rev-vdW-DF2 (solid C) and 648 K in optB88-vdW (solid C), and only the favouring of that solid keeps this from counting. How much of it would form wasn't calculated. MoOCl3 or SiO leaves as fast as its vapour pressure in the model allows at 550 to 650 °C in rev-vdW-DF2; 50 and 550 to 650 °C in optB88-vdW. That rate is an upper bound, and the pressure can be several powers of ten off, so any etching, onset or end of growth there is unsure. At 325 and 400 °C in rev-vdW-DF2; 325 °C in optB88-vdW the cycles don't settle, but swing, and their mean is given. Such swings need the model's uniform layer, and may not be real. In rev-vdW-DF2 at 300 to 400 °C a dose converts or removes nearly all of the main solid in the one layer within reach, so with a deeper reach it might go on.", "r²SCAN+rVV10": 923.0, "optB88-vdW": 698.0}, {"member": "tetragonal MoSi₂(112)", "note": "None up to 923 K in rev-vdW-DF2, r²SCAN+rVV10, optB88-vdW and RPBE. How much of it would form wasn't calculated. SiO leaves as fast as its vapour pressure in the model allows at 550 to 650 °C in rev-vdW-DF2; 550 to 650 °C in optB88-vdW; 425 to 450 °C in RPBE. That rate is an upper bound, and the pressure can be several powers of ten off, so any etching, onset or end of growth there is unsure. At 350 °C in rev-vdW-DF2 the cycles don't settle, but swing, and their mean is given. Such swings need the model's uniform layer, and may not be real. Up to 400 °C the film is etched as MoOCl3 in only some functionals (175 to 400 °C in RPBE), so that may be their error. Near or below the simulated amounts of Cl* and O*, DFT's layers rebuild the face or react, so their saturation is unsure, and a real face may go on reacting."}]}, {"quantity": "the width of the film's window of self-limited growth up to 400 °C, in K (25 for each temperature in it)", "methods_and_checks": ["Our own mean-field simulations of thermal ALD on one face of the film, every 25 °C from 50 to 650 °C, with rate constants from plane-wave DFT: rev-vdW-DF2's structures and vibrations, and each functional's single points. Doses are 10 Pa of the precursor for 2 s and 100 Pa of each co-reactant for 10 s. optB88-vdW is close kin to rev-vdW-DF2, and RPBE has no dispersion, which can give a molecule a false barrier to landing. The model has only the film's own surface and buries free carbon only where a quantity says so, so it can miss the decomposition that ends a real window. It assumes that by-products never return, so that an uphill cycle can run, that a dose of Si or B limits itself, and that just one layer of a compound film can react in a cycle, and mixes freely. It also assumes that H and a co-reactant's own species don't crowd the precursor's, though in DFT's layers they do. Many windows rest on that, so a note gives rev-vdW-DF2's value with shared crowding where it differs. Each cycle has its own list of steps, whose choice can change a carbon-bearing precursor's growth hundreds of times, and decide whether there is any. A full layer can jam, since a step's products need their whole size in it, which can give a false lack of growth. Growth can be very sensitive to those sizes: making one residue 7% smaller cut one cycle's a hundredfold, and giving fragments that differ only in H their own sizes, in place of one, moved some onsets by over 200 K, in several functionals alike. Growth counts as the film's where it's near its composition, the precursor doesn't go on depositing with its residues, and no one foreign solid stays favoured, with over one atom a nm² of its foreign elements on the face, through all the doses (in unlimited growth, the precursor's) of the last cycle, or of most of the last ones where they swing. One usually is after some dose, so a real film may be impure. Growth doesn't count as self-limited where a longer dose of the precursor, or of a co-reactant with Al or Zn, was found to raise the deposit steeply, to several layers. All four functionals put every checked deposition from a halide, a carbonyl or RuO4 too far uphill, by about half of its enthalpy's mean size, so a lack of growth, or etching, may be false even where they agree. This model missed our pass mark against published processes (70% of each outcome right, and temperatures within 50 K, better than guessing their median and 75% in order). So did an earlier version, whose cases guided its changes. It ran at its own doses, on flat faces, and is fitted to no case, but wasn't built blind to any. Growth counted, self-limited or not, at any temperature that the paper tried, unless one foreign solid stayed favoured. The figures are rev-vdW-DF2's. Its new cases are too few for a pass. Of 6 processes that grew the metal, it grew it in 3, but all of those are just old cases with one more dose. In 6 that grew an oxide or a nitride, it grew no metal, but nothing else either. For 7 precursors, its temperatures of decomposition were a mean 219 K from the published ones (42% of the absolute temperature; +162 K with its sign), or 120 K (23%; +40 K) if their carbon can become graphite, against 85 K for guessing their median. Many of the published ones are only upper bounds, and one is disputed. On the old cases, which are no test of the changes, it grew the metal in 19 of the 24 that did (RPBE in 4, and rev-vdW-DF2 in 2 if every adsorbate crowds every other), and wrongly in 3 of the 11 that didn't. It was off by 78 K (16%; +58 K) in 18 lowest reported temperatures of growth, against 47 K for guessing, and by 267 K (50%; +255 K) in 8 of decomposition, or 126 K (24%; +37 K) with graphite, against 86 K. Temperatures outside 50 to 650 °C count as those ends, and without graphite 9 of the 15 precursors didn't decompose below 650 °C. Most of the processes that grew the metal burn the ligands of Ru, Rh or Ir, and none confirms the model's growth from a chloride, or of a silicide or an aluminide. The model also missed our pass mark on published processes for Co, Cu, Ni, Pt, W and four nitrides, with no silicide or aluminide among them. They were listed beforehand, but the model was then changed after runs on closely related cycles, and a few weren't calculated. In rev-vdW-DF2 it grew the metal in 13 of 15 that did (7 if every adsorbate crowds every other, and 4 in RPBE), though two of those were only a Cu precursor's own decomposition. The count stayed at 13 until more of nitrogen's steps were added, which made it 14, but that came after these results had been seen, so the gain is no test. It grew the metal in just 2 of 12 more that had been set aside as poorer tests. It grew a conducting nitride in 2 of 10 that did, and only from 450 °C. Of 28 that gave an oxide, another nitride or nothing, it wrongly grew the conductor in 11 (4 with that crowding), and nothing in 14. With O₂ or O₃ as the only co-reactant, all 12 processes of Co, Cu, Ni and W really gave oxides, but it gave the metal in 7. It was off by a mean 122 K (23% of the absolute temperature; +89 K with its sign) in 11 lowest reported temperatures of growth, most of all on the nitrides, against 79 K for guessing their median. In 11 temperatures of decomposition, many only bounds and none on Cu or Ni, it was off by 264 K (51%; +264 K), or 135 K (26%; +84 K) with graphite, against 66 K. Those figures count as 650 °C the 2 that didn't grow below that, and the 7 that didn't decompose (1 with graphite)."], "members": [{"member": "Mo₃Si(110)", "note": "MoCl4 or MoOCl3 or SiO leaves as fast as its vapour pressure in the model allows at 550 to 650 °C in rev-vdW-DF2; 50 and 550 to 650 °C in optB88-vdW; 425 to 500 °C in RPBE. That rate is an upper bound, and the pressure can be several powers of ten off, so any etching, onset or end of growth there is unsure. Up to 400 °C the film is etched as MoOCl3 in only some functionals (75 to 400 °C in RPBE), so that may be their error. In rev-vdW-DF2 at 200 to 225 and 275 to 400 °C a dose converts or removes nearly all of the main solid in the one layer within reach, so with a deeper reach it might go on. Near or below the simulated amounts of O*, DFT's layers rebuild the face or react, so their saturation is unsure, and a real face may go on reacting.", "rev-vdW-DF2": 0.0, "r²SCAN+rVV10": 0.0, "optB88-vdW": 0.0, "RPBE": 0.0}, {"member": "Mo₅Si₃(110)", "note": "SiO leaves as fast as its vapour pressure in the model allows at 550 to 650 °C in rev-vdW-DF2; 550 to 650 °C in optB88-vdW; 425 to 475 °C in RPBE. That rate is an upper bound, and the pressure can be several powers of ten off, so any etching, onset or end of growth there is unsure. Up to 400 °C the film is etched as MoOCl3 in only some functionals (200 to 400 °C in RPBE), so that may be their error. Near or below the simulated amounts of O*, DFT's layers rebuild the face or react, so their saturation is unsure, and a real face may go on reacting.", "rev-vdW-DF2": 0.0, "r²SCAN+rVV10": 0.0, "optB88-vdW": 0.0, "RPBE": 0.0}, {"member": "hexagonal MoSi₂(10-11)", "note": "SiO leaves as fast as its vapour pressure in the model allows at 550 to 650 °C in rev-vdW-DF2; 550 to 650 °C in optB88-vdW. That rate is an upper bound, and the pressure can be several powers of ten off, so any etching, onset or end of growth there is unsure. Up to 400 °C the film is etched as MoOCl3 in only some functionals (400 °C in rev-vdW-DF2; 150 to 400 °C in RPBE), so that may be their error. Up to 400 °C the film is etched as MoCl4 in only some functionals (125 °C in RPBE), so that may be their error. In rev-vdW-DF2 at 175 to 325 °C a dose converts or removes nearly all of the main solid in the one layer within reach, so with a deeper reach it might go on. Near or below the simulated amounts of Cl* and O*, DFT's layers rebuild the face or react, so their saturation is unsure, and a real face may go on reacting.", "rev-vdW-DF2": 0.0, "r²SCAN+rVV10": 0.0, "optB88-vdW": 0.0, "RPBE": 0.0}, {"member": "tetragonal MoSi₂(110)", "note": "MoOCl3 or SiO leaves as fast as its vapour pressure in the model allows at 550 to 650 °C in rev-vdW-DF2; 50 and 550 to 650 °C in optB88-vdW. That rate is an upper bound, and the pressure can be several powers of ten off, so any etching, onset or end of growth there is unsure. At 325 and 400 °C in rev-vdW-DF2; 325 °C in optB88-vdW the cycles don't settle, but swing, and their mean is given. Such swings need the model's uniform layer, and may not be real. In rev-vdW-DF2 at 300 to 400 °C a dose converts or removes nearly all of the main solid in the one layer within reach, so with a deeper reach it might go on.", "rev-vdW-DF2": 0.0, "r²SCAN+rVV10": 0.0, "optB88-vdW": 0.0, "RPBE": 0.0}, {"member": "tetragonal MoSi₂(112)", "note": "SiO leaves as fast as its vapour pressure in the model allows at 550 to 650 °C in rev-vdW-DF2; 550 to 650 °C in optB88-vdW; 425 to 450 °C in RPBE. That rate is an upper bound, and the pressure can be several powers of ten off, so any etching, onset or end of growth there is unsure. At 350 °C in rev-vdW-DF2 the cycles don't settle, but swing, and their mean is given. Such swings need the model's uniform layer, and may not be real. Up to 400 °C the film is etched as MoOCl3 in only some functionals (175 to 400 °C in RPBE), so that may be their error. Near or below the simulated amounts of Cl* and O*, DFT's layers rebuild the face or react, so their saturation is unsure, and a real face may go on reacting.", "rev-vdW-DF2": 0.0, "r²SCAN+rVV10": 0.0, "optB88-vdW": 0.0, "RPBE": 0.0}], "agreement": {"margin": 25.0, "all methods but RPBE": {"on_each_member's_sign": {"agree": 0, "disagree": 0, "too_close_to_tell": 5}, "on_each_pair's_order": {"agree": 0, "disagree": 0, "too_close_to_tell": 10}}, "all methods": {"on_each_member's_sign": {"agree": 0, "disagree": 0, "too_close_to_tell": 5}, "on_each_pair's_order": {"agree": 0, "disagree": 0, "too_close_to_tell": 10}}, "r²SCAN+rVV10 against rev-vdW-DF2": {"on_each_member's_sign": {"agree": 0, "disagree": 0, "too_close_to_tell": 5}, "on_each_pair's_order": {"agree": 0, "disagree": 0, "too_close_to_tell": 10}, "mean_difference": 0.0, "mean_absolute_difference_as_percent_of_the_mean_size": null, "mean_absolute_difference_in_changes_between_members_as_percent_of_their_mean_size": null}, "optB88-vdW against rev-vdW-DF2": {"on_each_member's_sign": {"agree": 0, "disagree": 0, "too_close_to_tell": 5}, "on_each_pair's_order": {"agree": 0, "disagree": 0, "too_close_to_tell": 10}, "mean_difference": 0.0, "mean_absolute_difference_as_percent_of_the_mean_size": null, "mean_absolute_difference_in_changes_between_members_as_percent_of_their_mean_size": null}, "RPBE against rev-vdW-DF2": {"on_each_member's_sign": {"agree": 0, "disagree": 0, "too_close_to_tell": 5}, "on_each_pair's_order": {"agree": 0, "disagree": 0, "too_close_to_tell": 10}, "mean_difference": 0.0, "mean_absolute_difference_as_percent_of_the_mean_size": null, "mean_absolute_difference_in_changes_between_members_as_percent_of_their_mean_size": null}}}]}